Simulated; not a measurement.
{"formula": "La4N3S", "space_group": "R-3m", "property": "Bader charges", "method": {"name": "r²SCAN, with Bader's analysis of the density", "program": "our DFT code", "known_error": "In our tests on over 100 crystals, our DFT code's and VASP's mean charges of an element differed by 0.01 e in the median, and by about 0.3 e at most, in perchlorates, where our DFT code's match a calculation with all the electrons."}, "notes": ["Sites are numbered by element in the order of the structure's list, and are given only where an element's atoms differ by 0.05 e or more.", "A Bader charge is not an oxidation state: in a salt it's usually smaller, and in an alloy it also counts how the atoms share the space.", "Our own script averages the atoms' charges, and gives any maximum of the density on a bond between two like atoms of a non-metal or metalloid to those atoms.", "Electrons between the atoms, as in an electride, count as an atom's unless the density has a maximum there."], "structure": {"cell": {"a": 3.811, "c": 38.597}, "sites": [["La", "6c", 0, 0, 0.1146], ["La", "6c", 0, 0, 0.3711], ["N", "3a", 0, 0, 0], ["N", "6c", 0, 0, 0.2515], ["S", "3b", 0, 0, 0.5]], "relaxed_in": "r²SCAN", "starting_structure": "a guess, made by putting other elements into another crystal's structure, and relaxing or resizing it with learned potentials"}, "values": {"mean_charges_e": {"La": 1.72, "N": -1.84, "S": -1.37}, "charges_of_unlike_sites_e": {"La1": 1.76, "La2": 1.68}, "mean_basin_volumes_Å3": {"La": 20.8, "N": 17.3, "S": 27.0}}, "ground_state": {"method": "r²SCAN", "program": "our DFT code", "energy_above_hull_meV_per_atom": 0, "magnetic_order": "none"}, "run_times": {"this_property": ["Our DFT code, r²SCAN single point with Bader charges (8 atoms, 675 k-points): 26 s on 4 vCPUs (AMD EPYC)."]}}